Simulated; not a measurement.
{"series": "Adsorption of the methylchlorosilanes on AlN(0001), with NH₂ on three in four of the top Al atoms and NH₃ on the rest", "what_changes": "the number of Cl", "about": "These values are gathered from the members' own records, and the series may have further members that aren't given here. A pair of members is compared in the methods that have both. The methods disagree on it if two put it in opposite orders, each by more than any stated margin, and it's otherwise too close to tell if one is within that margin. Signs are counted likewise. A percentage is null where the mean size is within the margin. Agreement between methods doesn't show that they're right.", "quantities": [{"quantity": "adsorption energy, in eV", "methods_and_checks": ["Plane-wave PAW DFT, with one adsorbate in a periodic slab's cell. A learned potential proposed the poses, r²SCAN+rVV10 relaxed the best, and the other functionals took its lowest structure, which they relaxed again on metals and left as it was elsewhere, so another form may be lower in them. Each value is for the lowest structure found in which the adsorbate stays whole, counted from the clean slab and the free adsorbate, and is negative for binding. A member that reacted in every start, or in effect in its lowest structure, is missing. Reactions weren't searched for and no barrier was calculated, so a member with no remark on a lower product may be only metastable too. Members can also differ in their cell, as each one's coverage shows, and unlike surfaces in their slab's thickness and in how fully they're ended."], "members": [{"member": "SiMe4", "note": "1.0 per nm²; no bond to the surface; its class is unchecked against measurements", "r²SCAN+rVV10": -0.35, "rev-vdW-DF2": -0.31, "RPBE-D3": -0.42, "HSE06-D3": -0.4, "ωB97M-V": -0.41}, {"member": "SiMe3Cl", "note": "1.0 per nm²; no bond to the surface; its class is unchecked against measurements", "r²SCAN+rVV10": -0.42, "rev-vdW-DF2": -0.37, "RPBE-D3": -0.42, "HSE06-D3": -0.47, "ωB97M-V": -0.46}, {"member": "SiCl4", "note": "1.0 per nm²; no bond to the surface; the search also met a lower product of a reaction, at -1.38 eV in r²SCAN+rVV10; its class is unchecked against measurements", "r²SCAN+rVV10": -0.4, "rev-vdW-DF2": -0.35, "RPBE-D3": -0.39, "HSE06-D3": -0.47, "ωB97M-V": -0.44}], "agreement": {"margin": 0.05, "all methods": {"on_each_member's_sign": {"agree": 3, "disagree": 0}, "on_each_pair's_order": {"agree": 0, "disagree": 0, "too_close_to_tell": 3}}, "rev-vdW-DF2 against r²SCAN+rVV10": {"on_each_member's_sign": {"agree": 3, "disagree": 0}, "on_each_pair's_order": {"agree": 1, "disagree": 0, "too_close_to_tell": 2}, "mean_difference": 0.0467, "mean_absolute_difference_as_percent_of_the_mean_size": 12.0, "mean_absolute_difference_in_changes_between_members_as_percent_of_their_mean_size": null}, "RPBE-D3 against r²SCAN+rVV10": {"on_each_member's_sign": {"agree": 3, "disagree": 0}, "on_each_pair's_order": {"agree": 0, "disagree": 0, "too_close_to_tell": 3}, "mean_difference": -0.02, "mean_absolute_difference_as_percent_of_the_mean_size": 6.8, "mean_absolute_difference_in_changes_between_members_as_percent_of_their_mean_size": null}, "HSE06-D3 against r²SCAN+rVV10": {"on_each_member's_sign": {"agree": 3, "disagree": 0}, "on_each_pair's_order": {"agree": 1, "disagree": 0, "too_close_to_tell": 2}, "mean_difference": -0.0567, "mean_absolute_difference_as_percent_of_the_mean_size": 14.5, "mean_absolute_difference_in_changes_between_members_as_percent_of_their_mean_size": null}, "ωB97M-V against r²SCAN+rVV10": {"on_each_member's_sign": {"agree": 3, "disagree": 0}, "on_each_pair's_order": {"agree": 0, "disagree": 0, "too_close_to_tell": 3}, "mean_difference": -0.0467, "mean_absolute_difference_as_percent_of_the_mean_size": 12.0, "mean_absolute_difference_in_changes_between_members_as_percent_of_their_mean_size": null}}}]}